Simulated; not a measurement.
{"property": "local vibrational modes of a defect", "host": "β-Si₃N₄", "formula": "Si3N4", "defect": "Al on a site of Si paired with C on a site of Si", "symbol": "Al_Si–C_Si", "charge": "-1", "space_group_of_the_host": "P6_3/m", "series": ["Local modes of C on a site of Si paired with another defect, in β-Si₃N₄", "Local modes of Al_Si–C_Si in β-Si₃N₄, by charge", "Local modes of Al_Si–C_Si(-1) across hosts"], "method": "Every value is calculated by DFT, and not measured, in the plane-wave PAW program VASP 6.6.1, and is in the meta-GGA r²SCAN unless it's under another method's name. The cell has 84 sites, on the lattice of r²SCAN in our DFT code, with one mean-value k-point, a cutoff of 500 eV and the PAW files Al, C_GW_new, N_GW_new and Si. Its charge has a uniform background, and its forces no correction for that. Each run began with a rough one in PBEsol, from neutral atoms, whose mismatch in charge can set off a BRMIX warning there. The form and spin that it starts from were the lowest at this charge in HSE06, in a search of many sites, shapes and spins in our DFT code, on an earlier build, in which this charge is stable for some Fermi levels. That leaves out states whose carrier spreads into the host's bands. Such a search misses a lower form in about 4% of cases. r²SCAN relaxed that start, and moved the light atom (C#1) by ±0.02 Å along three axes. The other force constants began as the perfect supercell's in r²SCAN, with guessed springs for new bonds. Those that a local mode needs were then calculated, by further moves along it, until at least 95% of it lay along calculated moves. That analysis is by our own code. To compare methods, the screened hybrid HSE06 and the GGAs PBEsol and RPBE were each set to relax the defect in that cell, and to move it there along the highest of those modes, up to three (only the highest of a degenerate set), allowing for a small change in their shape. All keep that one lattice. Each method's own would change its values. There is no dispersion term, spin–orbit coupling, temperature or zero-point expansion of the lattice.", "lab_check": "For modes of heavier atoms, r²SCAN passed a check against 45 measured lines in semiconductors, with none in an oxide. It found no mode for one. Its harmonic values of the rest were 2.0% off on average and 9% at worst, and its changes between defects in one host were 8% off, with the right sign in 269 of the 270 that were over 3%. HSE06 was about 2% off, and PBEsol and RPBE 3 to 4% too low. Over both H and heavier atoms, 45 isotope shifts were 4.6% off. Most of the measured lines were read in abstracts, reviews and tables, and no mode in a gap of the host's bands was among them.", "known_error": "In 95 defects in oxides, nitrides and other crystals with wide gaps, a cell of about twice this size changed local modes by 0.5% on average and 2.6% at most, but for one that relaxed otherwise. A 2×2×2 k-mesh changed those of about 120 defects by 0.2% on average and 3% at most. Harder PAW files at 950 eV changed 115 defects' modes by 0.5% on average and 7% at most. Moving every atom changed three defects' by at most 0.2%. A mode near a band's edge can count as local in one cell and not in another, and one can be missed if it's weakly localised, above all in a gap, or if it lies mostly on a displaced neighbour. Under 1,000 cm⁻¹ HSE06's values, which come from its forces, are now and then rough. ", "definitions": "A local mode here lies outside the perfect crystal's phonon bands (over 1% above their top, or in a gap and 2.5% clear of them), and has at least 30% of its kinetic energy on the light atoms and their neighbours. The defect's other atoms may have modes of their own, which are given apart, and only where they were calculated and lie over 2% above the bands. The point group is that of the atoms within about 3 Å of the defect, to 0.05 Å. Modes that it makes degenerate are given as one, at their mean, since the cell's shape and its k-points can split them, and can lower the point group too. Wavenumbers are harmonic unless they're called anharmonic, and are for each element's commonest isotope. Whether a mode shows in infrared absorption or Raman scattering isn't calculated. A light atom's force constants and own wavenumbers are with every other atom held, along its three principal axes, and aren't lines of a spectrum. Its quartiles are those of the wavenumbers among which its kinetic energy along that axis is shared once all atoms move. Inside the host's bands these are rough, since they rest mostly on the perfect crystal's force constants, and are no sharp lines. A small v is a vacancy.", "structure_in_r²SCAN": {"shape": "One Al lies on a 4-fold site of Si, with 4 N at 1.83 to 1.86 Å. One C lies on a 4-fold site of Si, with 4 N at 1.45 to 1.58 Å. Those two atoms are 2.88 Å apart.", "point_group": "Cs", "atoms_Å": {"C#1": "0.000 0.000 0.000", "N#2": "-1.310 -0.621 0.000", "N#3": "0.784 -0.372 1.292", "N#4": "0.782 -0.371 -1.296", "N#5": "-0.173 1.572 -0.003", "Al#6": "-2.852 0.417 -0.007", "Si#7": "-1.690 -2.309 0.004"}, "largest_force_left_eV/Å": 0.003}, "electrons_in_r²SCAN": {"net_spin_μB": 0, "least_gap_within_one_spin_at_the_k_point_eV": 4.56, "energies_of_other_net_spins_above_it_unrelaxed_eV": {"2 μB": 4.59}}, "top_of_the_host's_phonon_bands_in_r²SCAN": "1121 cm⁻¹, from the force constants of a perfect cell of 168 sites. Those lack the long-range field of the longest longitudinal optical waves, which may lie higher, or in a gap. Without that field a gap among the optical bands can also close, and a mode in it then isn't listed.", "local_modes": [{"r²SCAN_wavenumber_cm⁻¹": 804, "degeneracy": 1, "lies": "in the gap between the host's phonon bands, from 735 to 854 cm⁻¹", "shares_of_its_kinetic_energy": {"C#1": 0.24, "N#5": 0.15, "N#3": 0.12, "N#4": 0.1, "N#2": 0.02}, "moves_for_a_longest_of_1": {"C#1": "-0.72 -0.69 0.00", "N#2": "0.28 0.08 0.00", "N#3": "0.07 0.11 0.65", "N#4": "0.05 0.11 -0.60", "N#5": "0.03 0.72 -0.04", "Si#7": "-0.04 0.09 0.00"}, "changes_of_bonds_with_those_moves": {"C#1–N#2": -1.24, "C#1–N#3": 0.75, "C#1–N#4": 0.69, "C#1–N#5": 1.33}, "direction_of_C#1's_move": "90° from the c axis", "isotopes_in_r²SCAN": [{"change": "¹³C in place of ¹²C at C#1", "wavenumber_cm⁻¹": 798, "shift_cm⁻¹": -6.1}], "by_method_cm⁻¹": {"r²SCAN": 804, "HSE06": 831, "PBEsol": 818, "RPBE": 816}, "methods'_range_as_%_of_their_mean": 3.2}, {"r²SCAN_wavenumber_cm⁻¹": 782, "degeneracy": 1, "lies": "in the gap between the host's phonon bands, from 735 to 854 cm⁻¹", "shares_of_its_kinetic_energy": {"N#2": 0.17, "N#5": 0.17, "C#1": 0.16, "Si#7": 0.13, "N#3": 0.04, "N#4": 0.04}, "moves_for_a_longest_of_1": {"C#1": "0.55 0.83 -0.02", "N#2": "0.65 0.70 -0.01", "N#3": "0.04 -0.46 0.07", "N#4": "0.01 -0.45 -0.01", "N#5": "-0.37 0.88 -0.01", "Al#6": "-0.15 0.02 -0.01", "Si#7": "-0.23 -0.54 0.02"}, "changes_of_bonds_with_those_moves": {"C#1–N#3": 0.13, "C#1–N#5": 0.15}, "isotopes_in_r²SCAN": [{"change": "¹³C in place of ¹²C at C#1", "wavenumber_cm⁻¹": 775, "shift_cm⁻¹": -6.7}], "by_method_cm⁻¹": {"r²SCAN": 782, "HSE06": 790, "PBEsol": 772, "RPBE": 774}, "methods'_range_as_%_of_their_mean": 2.3}], "light_atoms_in_r²SCAN": [{"atom": "C#1", "neighbours_Å": {"N#2": 1.449, "N#3": 1.556, "N#4": 1.559, "N#5": 1.581}, "principal_axes": [{"axis": "-0.95 -0.32 -0.01", "force_constant_eV/Å²": 30.0, "own_wavenumber_cm⁻¹": 824, "quartiles_cm⁻¹": [700, 800, 960]}, {"axis": "0.00 -0.03 1.00", "force_constant_eV/Å²": 24.9, "own_wavenumber_cm⁻¹": 751, "quartiles_cm⁻¹": [670, 730, 880]}, {"axis": "-0.32 0.95 0.03", "force_constant_eV/Å²": 22.2, "own_wavenumber_cm⁻¹": 709, "quartiles_cm⁻¹": [590, 680, 780]}]}], "bonds_by_method_Å": {"C#1–N#2": {"r²SCAN": 1.449, "HSE06": 1.453, "PBEsol": 1.447, "RPBE": 1.452}}, "host_crystal": {"primitive_cell_Å": ["0.0000 0.0000 -2.9061", "3.8027 -6.5865 0.0000", "-7.6055 0.0000 0.0000"], "supercell_matrices": {"84 sites": [[2, 1, 0], [2, -1, -1], [-2, 0, -1]]}}, "run_times": ["r²SCAN relaxation, force constants and local modes, in VASP, in the small cell (84 atoms): 2,665 s on 16 vCPUs (AMD EPYC).", "HSE06 relaxation and displacements, in VASP, in the small cell (84 atoms): 625 s on 16 vCPUs (Intel Xeon).", "PBEsol relaxation and displacements, in VASP, in the small cell (84 atoms): 240 s on 16 vCPUs (AMD EPYC).", "RPBE relaxation and displacements, in VASP, in the small cell (84 atoms): 221 s on 16 vCPUs (AMD EPYC).", "r²SCAN single point at another spin, in VASP, in the small cell (84 atoms): 102 s on 16 vCPUs (AMD EPYC)."]}